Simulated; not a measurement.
{"material": "P6/mmm ThNi₂(0001) on P4₂/nmc ZrO₂(101)", "family": "metals on semiconductors and insulators", "design": {"substrate": "ZrO2 P4_2/nmc", "film": "ThNi2", "fit": 1}, "method": "One abrupt interface between two stoichiometric slabs in vacuum, at 0 K, with the film strained to the substrate. Indices are on the axes of each space group's standard setting. Each crystal was relaxed beforehand in r²SCAN+rVV10 in VASP. The learned potential PET-MAD ranked its faces and endings, and with D3 chose the arrangement, and but for magnetic metals and some other magnets set the film's thinning and inner displacements and each slab's far face, which DFT holds as they are. r²SCAN+rVV10 in our DFT code (PAW, 480 eV, dipole correction) relaxed up to 6 Å on each side of the interface, and the same atoms of each slab alone, for up to three pairs of endings. The values are those of the pair with the highest work of separation less the cost of its two cuts, which is the potential's less what the bare slabs gain in DFT. Band edges are those of the unstrained bulk crystals in HSE06, plus any spin–orbit shift from r²SCAN in VASP, lined up by the atoms' potentials in each slab's middle, and followed to the interface along any field there.", "check_against_measurements": {"summary": "The barriers were compared with published measurements on 249 pairs, whatever face was measured and with a pair's two barriers related by its measured gap, and were 0.45 eV off for electrons and 0.53 for holes (root mean square), with the largest misses on wide gaps. Their differences between two substrates under one metal beat predicting none, though for electrons only narrowly without the gaps of over 5 eV, but those between two metals on one substrate didn't: they were 0.44 eV off against 0.38, though 70% of those measured at 0.2 eV or more had the right sign. The works were compared with those of 62 pairs, mostly from liquid drops on ceramics or glass and then raised by 28% (the median by which the solid metals' calculated surface energies exceed their liquids' measured surface tensions), and were 0.76 J/m² too high on average, most of all on nitrides, SiC and diamond, and their differences were worse than predicting none (1.04 against 0.54 J/m²). The dipole is unchecked. Where two metals' barriers were calculated to differ by 0.65 eV or more, the measured difference was typically a third of that, so a ranking of metals is the calculation's, and may not hold in real contacts. The 25 electron barriers that were calculated at 0.6 eV or less, with 1.5 eV or more for holes, were 0.5 eV too low on average. About a fifth of the library was added after this comparison: most of its magnets, ordered alloys and semimetals, every crystal of over 24 atoms, and those with Pr, Nd or a noble gas. Eleven electron barriers with those metals, seven of them Cr's, were then 0.77 eV off, or 0.43 without Cr on BN, which was 2.2 eV too low. Three more were stopped unfinished.", "properties": {"electron barrier": {"bar": "missed, with an error in a change of substrate of 0.63 eV, against a bar of 0.40 and 1.31 for predicting no change", "least_change_taken_as_resolved": "0.65 eV"}, "hole barrier": {"bar": "missed, with an error in a change of substrate of 0.80 eV, against a bar of 0.40 and 1.71 for predicting no change", "least_change_taken_as_resolved": "0.8 eV"}}, "failed": {"a barrier's change between two metals on one substrate": "an error of 0.44 eV, against a bar of 0.40 and 0.38 for predicting no change", "work of separation": "an error in a change of 1.04 J/m², against a bar of 0.45 and 0.54 for predicting no change"}}, "warnings": ["Nothing tests whether the two crystals would react, or whether this interface could be grown. Other faces, endings or oxygen contents can give very different values."], "caution": "Some of these results are doubtful; see the notes after them.", "substrate": {"formula": "ZrO2", "space_group": "P4_2/nmc", "lattice_lengths_A": [3.596, 3.596, 5.201], "face": "(101)", "cells_in_the_ending": 1, "outer_planes_before_relaxing": "O₂, Zr₂ at 0.9 Å, O₂ at 1.6 Å, O₂ at 3.1 Å", "hse06_gap_eV": 5.69, "r2scan_rvv10_gap_without_spin_orbit_coupling_eV": 4.58, "spin_orbit_coupling_included": true, "bare_ionisation_energy_eV": 8.26, "bare_electron_affinity_eV": 2.57}, "film": {"formula": "ThNi2", "space_group": "P6/mmm", "lattice_lengths_A": [4.066, 4.066, 3.759], "face": "(0001)", "cells_in_the_ending": 1, "outer_planes_before_relaxing": "Ni₂, Th at 1.9 Å", "note": "The lattice lengths are the unstrained crystal's, and the bare levels the strained film's.", "bare_work_function_eV": 4.87}, "fit": "3 cells of ThNi₂(0001) on 2 of ZrO₂(101), with [01-10] along [010], in 45.5 Å² and 120 atoms; the film is strained by +3.7% and +2.1% in the plane and −3.6% along its normal", "values": {"electron_barrier_eV": 1.45, "hole_barrier_eV": 4.24, "work_of_separation_J_per_m2": 1.47, "shortest_distance_across_A": 1.91, "interface_dipole_eV": 0.84}, "standard_errors": {}, "definitions": {"electron_barrier_eV": "The substrate's conduction edge less the Fermi level.", "hole_barrier_eV": "The Fermi level less the substrate's valence edge.", "work_of_separation_J_per_m2": "The energy to part the interface into two relaxed slabs, with the film still strained.", "shortest_distance_across_A": "The shortest distance between an atom of the substrate and one of the film.", "interface_dipole_eV": "How far joining raises the film's levels against the substrate's, from where a common vacuum level puts them."}, "search": ["the learned potential PET-MAD, with D3's dispersion, relaxed 32 placings of 2 pairs of endings, and has a work of separation of 1.92 J/m² for this one", "ZrO₂ ends, before relaxing and in one cell of its face, in O₂, Zr₂ at 0.9 Å, O₂ at 1.6 Å, O₂ at 3.1 Å", "ThNi₂ ends, before relaxing and in one cell of its face, in Ni₂, Th at 1.9 Å"], "other_endings": ["in the same DFT with ThNi₂ ending in Th, Ni₂ at 1.9 Å, which ranks 0.18 J/m² behind: electron barrier 1.01 eV, hole barrier 4.68 eV, dipole −0.59 eV and work of separation 1.29 J/m² (its joined cell's furthest atom, of O, moved 0.68 Å)"], "bonding": "shortest distance across 1.91 Å (Ni–O, the film's atom first); contacts within 1.17 times their covalent radii and 0.7 Å of both atoms' shortest: Ni–O 11.0 per nm² at 1.91–2.02 Å, Th–O 2.2 per nm² at 2.30 Å, Ni–Zr 2.2 per nm² at 2.67 Å", "structure": {"cell_A": [[-7.192, 0.0, 0.0], [-3.596, -6.323, 0.0], [0.0, 0.0, 48.0]], "symbols": "O O Zr Zr O O O O Zr Zr O O O O Zr Zr O O O O Zr Zr O O O O Zr Zr O O O O Zr Zr O O O O Zr Zr O O O O Zr Zr O O O O Zr Zr O O O O Zr Zr O O O O Zr Zr O O O O Zr Zr O O O O Zr Zr O O O O Zr Zr O O Th Ni Ni Th Ni Ni Th Ni Ni Th Ni Ni Th Ni Ni Th Ni Ni Th Ni Ni Th Ni Ni Th Ni Ni Th Ni Ni Th Ni Ni Th Ni Ni", "substrate_atoms": 84, "positions_from_the_learned_potential_A": [[-5.41, -0.57, 7.33], [-7.19, -4.06, 7.55], [-7.17, -1.75, 8.28], [-5.4, -5.01, 8.16], [-5.39, -2.62, 8.85], [-7.2, -6.21, 9.11], [-5.4, -4.79, 10.25], [-7.19, -2.03, 10.51], [-7.19, -6.03, 11.16], [-5.39, -2.91, 11.11], [-5.39, -0.58, 11.73], [-7.19, -4.15, 12.01], [-5.39, -2.71, 13.2], [-7.19, -6.3, 13.49], [-7.19, -4.0, 14.08], [-5.39, -0.83, 14.08], [-5.39, -4.85, 14.68], [-7.19, -2.12, 14.97], [-5.39, -0.67, 16.15], [-7.19, -4.26, 16.45], [-7.19, -1.95, 17.04], [-5.39, -5.11, 17.04], [-5.39, -2.81, 17.63], [-7.19, -0.07, 17.93], [-5.39, -4.95, 19.11], [-7.19, -2.21, 19.41], [-7.19, -6.23, 20.0], [-5.39, -3.07, 20.0], [-5.39, -0.76, 20.59], [-7.19, -4.35, 20.89], [-5.31, -2.9, 22.1], [-7.2, -0.09, 22.39], [-7.2, -4.16, 22.9], [-5.41, -1.01, 22.93], [-5.46, -5.05, 23.55], [-7.19, -2.26, 23.68], [-5.56, -0.85, 25.07], [-7.22, -4.24, 25.26], [-7.19, -2.14, 25.79], [-5.46, -5.21, 25.8], [-5.3, -3.1, 26.39], [-4.58, -5.52, 27.65], [-1.82, -0.57, 7.33], [-3.59, -4.06, 7.55], [-3.58, -1.75, 8.28], [-8.99, -5.01, 8.16], [-1.79, -2.62, 8.85], [-3.6, -6.21, 9.11], [-8.99, -4.79, 10.25], [-3.59, -2.03, 10.51], [-3.59, -6.03, 11.16], [-1.8, -2.91, 11.11], [-1.8, -0.58, 11.73], [-3.6, -4.15, 12.01], [-1.8, -2.71, 13.2], [-3.6, -6.3, 13.49], [-3.6, -4.0, 14.08], [-1.8, -0.83, 14.08], [-8.99, -4.85, 14.68], [-3.6, -2.12, 14.97], [-1.8, -0.67, 16.15], [-3.6, -4.26, 16.45], [-3.6, -1.95, 17.04], [-8.99, -5.11, 17.04], [-1.8, -2.81, 17.63], [-3.6, -0.07, 17.93], [-8.99, -4.95, 19.11], [-3.6, -2.21, 19.41], [-3.6, -6.23, 20.0], [-1.8, -3.07, 20.0], [-1.8, -0.76, 20.59], [-3.6, -4.35, 20.89], [-1.88, -2.91, 22.1], [-3.6, -0.21, 22.36], [-3.6, -4.18, 22.95], [-1.78, -1.01, 22.94], [-8.93, -5.06, 23.55], [-3.6, -2.27, 23.96], [-1.62, -0.85, 25.08], [-3.59, -4.7, 25.17], [-3.62, -1.98, 25.98], [-8.95, -5.23, 25.83], [-1.92, -3.06, 26.45], [-3.57, -0.05, 26.68], [-8.09, -4.33, 40.67], [-6.88, -2.22, 39.19], [-5.69, -4.33, 39.19], [-8.1, -4.33, 37.21], [-6.89, -2.22, 35.47], [-5.71, -4.33, 35.47], [-8.1, -4.33, 33.66], [-6.82, -2.32, 32.23], [-5.67, -4.36, 32.04], [-8.24, -4.49, 30.08], [-7.12, -1.87, 30.0], [-5.86, -2.66, 28.16], [-4.49, -2.22, 40.67], [-3.28, -0.11, 39.19], [-2.1, -2.22, 39.19], [-4.51, -2.23, 37.21], [-3.29, -0.12, 35.47], [-2.11, -2.23, 35.47], [-4.5, -2.22, 33.66], [-3.41, -0.12, 31.97], [-1.95, -2.11, 31.68], [-4.18, -2.17, 30.07], [-4.64, -0.17, 28.26], [-8.54, -2.58, 28.21], [-0.9, -0.11, 40.67], [-3.28, -4.33, 39.19], [-5.69, -0.12, 39.19], [-0.91, -0.12, 37.21], [-3.29, -4.33, 35.47], [-5.71, -0.12, 35.47], [-0.9, -0.12, 33.66], [-3.24, -4.25, 31.95], [-5.88, -0.19, 31.72], [-4.91, -5.95, 29.91], [-3.12, -4.33, 28.28], [-6.93, -0.6, 27.88]], "relaxed_positions_A": [[-5.41, -0.57, 7.33], [-7.19, -4.06, 7.55], [-7.17, -1.75, 8.28], [-5.4, -5.01, 8.16], [-5.39, -2.62, 8.85], [-7.2, -6.21, 9.11], [-5.4, -4.79, 10.25], [-7.19, -2.03, 10.51], [-7.19, -6.03, 11.16], [-5.39, -2.91, 11.11], [-5.39, -0.58, 11.73], [-7.19, -4.15, 12.01], [-5.39, -2.71, 13.2], [-7.19, -6.3, 13.49], [-7.19, -4.0, 14.08], [-5.39, -0.83, 14.08], [-5.39, -4.85, 14.68], [-7.19, -2.12, 14.97], [-5.39, -0.67, 16.15], [-7.19, -4.26, 16.45], [-7.19, -1.95, 17.04], [-5.39, -5.11, 17.04], [-5.39, -2.81, 17.63], [-7.19, -0.07, 17.93], [-5.39, -4.95, 19.11], [-7.19, -2.21, 19.41], [-7.19, -6.23, 20.0], [-5.39, -3.07, 20.0], [-5.39, -0.76, 20.59], [-7.19, -4.35, 20.89], [-5.29, -2.89, 22.07], [-7.21, -0.11, 22.36], [-7.23, -4.21, 22.92], [-5.42, -1.0, 22.97], [-5.45, -5.03, 23.56], [-7.16, -2.31, 23.66], [-5.65, -0.84, 25.09], [-7.27, -4.27, 25.23], [-7.24, -2.19, 25.76], [-5.48, -5.23, 25.82], [-5.45, -3.14, 26.47], [-4.52, -5.68, 27.61], [-1.82, -0.57, 7.33], [-3.59, -4.06, 7.55], [-3.58, -1.75, 8.28], [-8.99, -5.01, 8.16], [-1.79, -2.62, 8.85], [-3.6, -6.21, 9.11], [-8.99, -4.79, 10.25], [-3.59, -2.03, 10.51], [-3.59, -6.03, 11.16], [-1.8, -2.91, 11.11], [-1.8, -0.58, 11.73], [-3.6, -4.15, 12.01], [-1.8, -2.71, 13.2], [-3.6, -6.3, 13.49], [-3.6, -4.0, 14.08], [-1.8, -0.83, 14.08], [-8.99, -4.85, 14.68], [-3.6, -2.12, 14.97], [-1.8, -0.67, 16.15], [-3.6, -4.26, 16.45], [-3.6, -1.95, 17.04], [-8.99, -5.11, 17.04], [-1.8, -2.81, 17.63], [-3.6, -0.07, 17.93], [-8.99, -4.95, 19.11], [-3.6, -2.21, 19.41], [-3.6, -6.23, 20.0], [-1.8, -3.07, 20.0], [-1.8, -0.76, 20.59], [-3.6, -4.35, 20.89], [-1.88, -2.9, 22.09], [-3.59, -0.2, 22.35], [-3.6, -4.15, 22.98], [-1.78, -1.01, 22.97], [-8.97, -5.09, 23.51], [-3.6, -2.24, 23.97], [-1.45, -0.79, 25.03], [-3.59, -4.57, 25.23], [-3.72, -2.16, 26.03], [-8.96, -5.25, 25.93], [-1.88, -3.01, 26.4], [-3.54, -0.15, 26.42], [-8.4, -4.48, 40.63], [-7.19, -2.38, 39.16], [-6.01, -4.49, 39.16], [-8.41, -4.49, 37.18], [-7.2, -2.38, 35.44], [-6.02, -4.49, 35.44], [-8.41, -4.49, 33.63], [-7.09, -2.56, 32.19], [-5.97, -4.59, 31.95], [-8.59, -4.57, 30.0], [-7.41, -1.84, 30.05], [-6.36, -2.81, 28.2], [-4.8, -2.37, 40.63], [-3.59, -0.27, 39.16], [-2.41, -2.38, 39.16], [-4.82, -2.38, 37.18], [-3.61, -0.27, 35.44], [-2.42, -2.38, 35.44], [-4.81, -2.38, 33.63], [-3.79, -0.26, 31.96], [-2.22, -2.24, 31.71], [-4.6, -2.25, 30.08], [-4.02, -0.23, 28.26], [-8.94, -2.52, 28.3], [-1.21, -0.27, 40.63], [-3.59, -4.49, 39.16], [-6.01, -0.27, 39.16], [-1.22, -0.27, 37.18], [-3.61, -4.49, 35.44], [-6.02, -0.27, 35.44], [-1.22, -0.27, 33.63], [-3.57, -4.36, 31.87], [-6.28, -0.34, 31.75], [-5.27, -6.13, 29.74], [-3.52, -4.17, 28.28], [-6.41, -0.27, 28.18]], "largest_force_eV_per_A": 0.026}, "notes_on_the_results": {"known_limit": "The crystals have begun to react or mix, which the values include, where atoms have lost at least half of their shortest bonds to their own crystal and are bonded to the other: 1 O of ZrO₂ (from Zr to Ni) and 1 Ni of ThNi₂ (from Ni to O). Against measurements of liquid metals on crystals with a gap, this method's works of separation did worse than predicting no change. They are those of ideal, clean faces, and can be many times the measured ones, above all on diamond, SiC and nitrides.", "warnings": ["The joined cell has rearranged, moving an atom of O in ZrO₂ by 1.5 Å and an atom of Ni in ThNi₂ by 2.0 Å, and another search could end elsewhere."]}, "run_times": ["structure search with the learned potential PET-MAD and D3 (120 atoms): 373 s on 16 vCPUs (AMD EPYC).", "r²SCAN+rVV10 potentials and edges of a bulk crystal in our DFT code (6 atoms): 4 s on 16 vCPUs (AMD EPYC).", "HSE06 band edges of a bulk crystal in our DFT code (6 atoms): 6 s on 16 vCPUs (AMD EPYC).", "r²SCAN+rVV10 relaxation of a slab in our DFT code, 4 runs (84 to 120 atoms): 200 to 2,703 s each on 16 vCPUs (AMD EPYC, Intel Xeon).", "r²SCAN+rVV10 single point of a slab in our DFT code, 3 runs (84 to 120 atoms): 180 to 681 s each on 16 vCPUs (AMD EPYC, Intel Xeon).", "r²SCAN+rVV10 relaxation of a slab in our DFT code, 2 runs (36 atoms): 347 to 671 s each on 16 vCPUs (Intel Xeon).", "r²SCAN+rVV10 single point of a slab in our DFT code, 2 runs (36 atoms): 167 to 185 s each on 16 vCPUs (AMD EPYC)."]}